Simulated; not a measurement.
{"material": "P-62m TaN(10-11) on I4/mmm BaO₂(001)", "family": "metals on semiconductors and insulators", "design": {"substrate": "BaO2", "film": "TaN", "fit": 1}, "method": "One abrupt interface between two stoichiometric slabs in vacuum, at 0 K, with the film strained to the substrate. Indices are on the axes of each space group's standard setting. Each crystal was relaxed beforehand in r²SCAN+rVV10 in VASP. The learned potential PET-MAD ranked its faces and endings, and with D3 chose the arrangement, and but for magnetic metals and some other magnets set the film's thinning and inner displacements and each slab's far face, which DFT holds as they are. r²SCAN+rVV10 in our DFT code (PAW, 480 eV, dipole correction) relaxed up to 6 Å on each side of the interface, and the same atoms of each slab alone, for up to three pairs of endings. The values are those of the pair with the highest work of separation less the cost of its two cuts, which is the potential's less what the bare slabs gain in DFT. Band edges are those of the unstrained bulk crystals in HSE06, plus any spin–orbit shift from r²SCAN in VASP, lined up by the atoms' potentials in each slab's middle, and followed to the interface along any field there.", "check_against_measurements": {"summary": "The barriers were compared with published measurements on 249 pairs, whatever face was measured and with a pair's two barriers related by its measured gap, and were 0.45 eV off for electrons and 0.53 for holes (root mean square), with the largest misses on wide gaps. Their differences between two substrates under one metal beat predicting none, though for electrons only narrowly without the gaps of over 5 eV, but those between two metals on one substrate didn't: they were 0.44 eV off against 0.38, though 70% of those measured at 0.2 eV or more had the right sign. The works were compared with those of 62 pairs, mostly from liquid drops on ceramics or glass and then raised by 28% (the median by which the solid metals' calculated surface energies exceed their liquids' measured surface tensions), and were 0.76 J/m² too high on average, most of all on nitrides, SiC and diamond, and their differences were worse than predicting none (1.04 against 0.54 J/m²). The dipole is unchecked. Where two metals' barriers were calculated to differ by 0.65 eV or more, the measured difference was typically a third of that, so a ranking of metals is the calculation's, and may not hold in real contacts. The 25 electron barriers that were calculated at 0.6 eV or less, with 1.5 eV or more for holes, were 0.5 eV too low on average. About a fifth of the library was added after this comparison: most of its magnets, ordered alloys and semimetals, every crystal of over 24 atoms, and those with Pr, Nd or a noble gas. Eleven electron barriers with those metals, seven of them Cr's, were then 0.77 eV off, or 0.43 without Cr on BN, which was 2.2 eV too low. Three more were stopped unfinished.", "properties": {"electron barrier": {"bar": "missed, with an error in a change of substrate of 0.63 eV, against a bar of 0.40 and 1.31 for predicting no change", "least_change_taken_as_resolved": "0.65 eV"}, "hole barrier": {"bar": "missed, with an error in a change of substrate of 0.80 eV, against a bar of 0.40 and 1.71 for predicting no change", "least_change_taken_as_resolved": "0.8 eV"}}, "failed": {"a barrier's change between two metals on one substrate": "an error of 0.44 eV, against a bar of 0.40 and 0.38 for predicting no change", "work of separation": "an error in a change of 1.04 J/m², against a bar of 0.45 and 0.54 for predicting no change"}}, "known_limit": "Against measurements of liquid metals on crystals with a gap, this method's works of separation did worse than predicting no change. They are those of ideal, clean faces, and can be many times the measured ones, above all on diamond, SiC and nitrides. Our DFT code often warns that a k-mesh, which is shifted off Γ, lacks the crystal's symmetry. For 107 bulk crystals with that warning, the HSE06 gaps were within 0.1 eV of VASP's. Its effect on the slabs is untested.", "warnings": ["Nothing tests how far the two crystals would react in time, or whether this interface could be grown. Other faces, endings or oxygen contents can give very different values."], "caution": "Some of these results are doubtful; see the notes after them.", "substrate": {"formula": "BaO2", "space_group": "I4/mmm", "lattice_lengths_A": [3.79, 3.79, 6.813], "face": "(001)", "cells_in_the_ending": 1, "outer_planes_before_relaxing": "O, Ba at 0.7 Å, O at 1.5 Å", "on_the_relaxed_bare_face": "each element's outermost atom lies at a depth of 0.0 Å for O and 0.8 Å for Ba", "hse06_gap_eV": 3.86, "r2scan_rvv10_gap_without_spin_orbit_coupling_eV": 2.68, "spin_orbit_coupling_included": true, "bare_ionisation_energy_eV": 5.54, "bare_electron_affinity_eV": 1.68}, "film": {"formula": "TaN", "space_group": "P-62m", "lattice_lengths_A": [5.193, 5.193, 2.905], "face": "(10-11)", "cells_in_the_ending": 1, "outer_planes_before_relaxing": "N, Ta at 0.6 Å, TaN at 1.0 Å, Ta at 1.4 Å", "on_the_relaxed_bare_face": "each element's outermost atom lies at a depth of 0.0 Å for N and 0.5 Å for Ta", "note": "The lattice lengths are the unstrained crystal's, and the bare levels the strained film's.", "bare_work_function_eV": 4.04}, "fit": "2 cells of TaN(10-11) on 4 of BaO₂(001), with [1-210] along [110], in 57.5 Å² and 132 atoms; the film is strained by +3.2% and +0.1% in the plane and −0.7% along its normal", "values": {"electron_barrier_eV": 2.83, "hole_barrier_eV": 1.03, "work_of_separation_J_per_m2": 4.24, "shortest_distance_across_A": 1.94, "interface_dipole_eV": -0.47}, "standard_errors": {}, "definitions": {"electron_barrier_eV": "The substrate's conduction edge less the Fermi level.", "hole_barrier_eV": "The Fermi level less the substrate's valence edge.", "work_of_separation_J_per_m2": "The energy to part the interface into two relaxed slabs, with the film still strained.", "shortest_distance_across_A": "The shortest distance between an atom of the substrate and one of the film.", "interface_dipole_eV": "How far joining raises the film's levels against the substrate's, from where a common vacuum level puts them."}, "search": ["the learned potential PET-MAD, with D3's dispersion, relaxed 32 placings, and has a work of separation of 4.05 J/m² for this one", "BaO₂ ends, before relaxing and in one cell of its face, in O, Ba at 0.7 Å, O at 1.5 Å", "TaN ends, before relaxing and in one cell of its face, in N, Ta at 0.6 Å, TaN at 1.0 Å, Ta at 1.4 Å"], "other_endings": [], "bonding": "shortest distance across 1.94 Å (Ta–O, the film's atom first); contacts within 1.17 times their covalent radii and 0.7 Å of both atoms' shortest: Ta–O 13.9 per nm² at 1.94–2.26 Å, N–Ba 1.7 per nm² at 3.22 Å", "structure": {"cell_A": [[3.79, 3.79, 0.0], [-7.581, 7.581, 0.0], [0.0, 0.0, 46.08]], "symbols": "O Ba O O Ba O O Ba O O Ba O O Ba O O Ba O O Ba O O Ba O O Ba O O Ba O O Ba O O Ba O O Ba O O Ba O O Ba O O Ba O O Ba O O Ba O O Ba O O Ba O O Ba O O Ba O O Ba O O Ba O N Ta Ta N Ta N N Ta Ta N Ta N N Ta Ta N Ta N N Ta Ta N Ta N N Ta Ta N Ta N N Ta Ta N Ta N N Ta Ta N Ta N N Ta Ta N Ta N N Ta Ta N Ta N N Ta Ta N Ta N", "substrate_atoms": 72, "positions_from_the_learned_potential_A": [[-0.0, 7.57, 7.12], [-1.9, 5.67, 7.88], [-0.01, 7.57, 8.62], [-1.9, 5.69, 10.52], [-0.0, 7.57, 11.26], [-1.9, 5.69, 12.0], [-0.0, 7.58, 13.92], [-1.9, 5.69, 14.66], [-3.79, 3.79, 15.4], [-1.9, 5.69, 17.32], [-3.79, 3.79, 18.07], [-1.9, 5.69, 18.81], [-0.0, 7.58, 20.73], [-1.9, 5.69, 21.53], [-3.79, 3.8, 22.18], [-1.87, 5.66, 24.15], [-0.04, 7.59, 24.64], [-2.1, 4.95, 27.44], [-3.79, 7.57, 7.12], [-1.9, 9.46, 7.88], [-3.8, 7.57, 8.62], [-1.9, 9.48, 10.52], [-3.79, 7.57, 11.26], [-5.69, 5.69, 12.0], [-3.79, 7.58, 13.92], [-5.69, 5.69, 14.66], [-3.79, 7.58, 15.4], [-1.9, 9.48, 17.32], [-3.79, 7.58, 18.07], [-5.69, 5.69, 18.81], [-3.79, 7.58, 20.73], [-1.9, 9.48, 21.63], [-3.85, 7.65, 22.2], [-5.69, 5.72, 24.24], [-3.64, 7.4, 24.84], [-1.63, 7.41, 27.17], [-3.79, 11.36, 7.12], [-5.69, 9.46, 7.88], [-3.8, 11.36, 8.62], [1.89, 1.9, 10.52], [-3.79, 11.36, 11.26], [1.9, 1.9, 12.0], [3.79, 3.79, 13.92], [1.9, 1.9, 14.66], [0.0, 0.0, 15.4], [1.9, 1.9, 17.32], [0.0, 0.0, 18.07], [1.9, 1.9, 18.81], [3.79, 3.79, 20.73], [-5.67, 9.46, 21.35], [-0.0, 0.02, 22.2], [1.87, 1.9, 24.87], [3.76, 3.8, 24.77], [-5.03, 9.35, 26.17], [-0.0, 3.78, 7.12], [1.89, 5.67, 7.88], [-0.01, 3.78, 8.62], [1.89, 5.69, 10.52], [-0.0, 3.78, 11.26], [-1.9, 1.9, 12.0], [-0.0, 3.79, 13.92], [-1.9, 1.9, 14.66], [0.0, 3.79, 15.4], [1.9, 5.69, 17.32], [0.0, 3.79, 18.07], [-1.9, 1.9, 18.81], [-0.0, 3.79, 20.73], [1.88, 5.69, 21.62], [0.07, 3.71, 22.2], [1.87, 5.7, 24.25], [-0.16, 3.91, 24.79], [0.1, 1.26, 27.15], [-2.05, 3.54, 38.96], [-3.88, 4.01, 38.36], [-3.66, 7.45, 38.1], [-4.93, 5.89, 38.2], [-1.1, 4.98, 37.75], [-1.81, 7.09, 37.24], [-3.07, 4.61, 36.61], [-5.12, 5.16, 36.1], [-2.78, 2.78, 35.72], [-0.47, 5.14, 35.71], [-2.33, 6.18, 35.32], [-2.89, 8.23, 34.77], [-4.19, 5.73, 34.22], [-0.56, 4.4, 33.69], [-3.91, 3.94, 33.28], [-1.6, 6.28, 33.29], [-3.47, 7.31, 32.87], [-2.12, 3.68, 32.36], [-5.32, 6.86, 31.8], [-1.67, 5.55, 31.25], [-5.05, 5.07, 30.86], [-2.72, 7.41, 30.82], [-2.68, 2.74, 30.49], [-3.22, 4.85, 29.96], [-0.73, 6.14, 29.38], [-2.8, 6.78, 28.69], [-6.07, 6.1, 28.54], [-1.99, 2.76, 28.48], [-3.77, 4.02, 28.15], [-4.36, 5.99, 27.63], [-3.94, 9.22, 38.96], [1.8, 2.12, 38.36], [-1.76, 1.76, 38.1], [0.75, 3.99, 38.2], [-6.78, 6.87, 37.75], [0.09, 1.4, 37.24], [2.62, 2.71, 36.61], [0.57, 3.26, 36.1], [-4.67, 8.47, 35.72], [-6.15, 7.03, 35.71], [-0.44, 0.5, 35.32], [-0.99, 2.54, 34.77], [1.5, 3.83, 34.22], [-6.24, 6.3, 33.69], [1.77, 2.04, 33.28], [0.29, 0.59, 33.29], [-1.57, 1.62, 32.89], [-4.02, 9.36, 32.35], [0.37, 4.96, 31.82], [-7.38, 7.41, 31.25], [0.62, 3.16, 30.89], [-0.82, 1.68, 30.86], [-4.6, 8.45, 30.46], [2.39, 2.9, 29.93], [-6.45, 7.93, 29.35], [2.77, 4.75, 28.78], [-0.55, 4.23, 28.52], [-3.85, 8.63, 28.46], [1.76, 1.96, 28.0], [1.16, 3.9, 27.64]], "relaxed_positions_A": [[-0.0, 7.57, 7.12], [-1.9, 5.67, 7.88], [-0.01, 7.57, 8.62], [-1.9, 5.69, 10.52], [-0.0, 7.57, 11.26], [-1.9, 5.69, 12.0], [0.0, 7.58, 13.92], [-1.9, 5.69, 14.66], [-3.79, 3.79, 15.4], [-1.9, 5.69, 17.32], [-3.79, 3.79, 18.07], [-1.9, 5.69, 18.81], [0.0, 7.58, 20.73], [-1.9, 5.69, 21.49], [-3.8, 3.81, 22.19], [-1.88, 5.67, 24.16], [-0.05, 7.6, 24.61], [-2.08, 4.96, 27.47], [-3.79, 7.57, 7.12], [-1.9, 9.46, 7.88], [-3.8, 7.57, 8.62], [-1.9, 9.48, 10.52], [-3.79, 7.57, 11.26], [-5.69, 5.69, 12.0], [-3.79, 7.58, 13.92], [-5.69, 5.69, 14.66], [-3.79, 7.58, 15.4], [-1.9, 9.48, 17.32], [-3.79, 7.58, 18.07], [-5.69, 5.69, 18.81], [-3.79, 7.58, 20.73], [-1.9, 9.48, 21.58], [-3.84, 7.63, 22.21], [-5.73, 5.73, 24.29], [-3.64, 7.4, 24.8], [-1.57, 7.38, 27.18], [-3.79, 11.36, 7.12], [-5.69, 9.46, 7.88], [-3.8, 11.36, 8.62], [1.89, 1.9, 10.52], [-3.79, 11.36, 11.26], [1.9, 1.9, 12.0], [3.79, 3.79, 13.92], [1.9, 1.9, 14.66], [0.0, 0.0, 15.4], [1.9, 1.9, 17.32], [0.0, 0.0, 18.07], [1.9, 1.9, 18.81], [3.79, 3.79, 20.73], [-5.68, 9.47, 21.33], [-0.01, 0.01, 22.2], [1.86, 1.92, 24.92], [3.75, 3.81, 24.76], [-5.02, 9.29, 26.18], [-0.0, 3.78, 7.12], [1.89, 5.67, 7.88], [-0.01, 3.78, 8.62], [1.89, 5.69, 10.52], [-0.0, 3.78, 11.26], [-1.9, 1.9, 12.0], [0.0, 3.79, 13.92], [-1.9, 1.9, 14.66], [0.0, 3.79, 15.4], [1.9, 5.69, 17.32], [0.0, 3.79, 18.07], [-1.9, 1.9, 18.81], [0.0, 3.79, 20.73], [1.88, 5.7, 21.57], [0.07, 3.71, 22.2], [1.85, 5.71, 24.27], [-0.17, 3.92, 24.74], [0.11, 1.29, 27.18], [-2.05, 3.53, 38.96], [-3.89, 4.0, 38.37], [-3.66, 7.44, 38.1], [-4.94, 5.88, 38.2], [-1.1, 4.97, 37.75], [-1.81, 7.08, 37.24], [-3.07, 4.6, 36.62], [-5.12, 5.15, 36.11], [-2.78, 2.78, 35.72], [-0.47, 5.13, 35.72], [-2.34, 6.18, 35.33], [-2.89, 8.22, 34.77], [-4.19, 5.72, 34.23], [-0.56, 4.4, 33.69], [-3.92, 3.93, 33.29], [-1.6, 6.27, 33.29], [-3.47, 7.29, 32.88], [-2.12, 3.66, 32.37], [-5.33, 6.87, 31.83], [-1.68, 5.53, 31.26], [-5.05, 5.07, 30.9], [-2.72, 7.38, 30.83], [-2.69, 2.72, 30.5], [-3.23, 4.81, 29.98], [-0.72, 6.1, 29.4], [-2.77, 6.75, 28.67], [-6.05, 6.12, 28.57], [-1.96, 2.77, 28.54], [-3.74, 4.03, 28.16], [-4.34, 5.97, 27.66], [-3.95, 9.21, 38.96], [1.8, 2.11, 38.37], [-1.77, 1.76, 38.1], [0.75, 3.98, 38.2], [-6.79, 6.87, 37.75], [0.08, 1.4, 37.24], [2.62, 2.71, 36.62], [0.57, 3.26, 36.11], [-4.68, 8.46, 35.72], [-6.16, 7.03, 35.72], [-0.44, 0.49, 35.33], [-0.99, 2.53, 34.77], [1.5, 3.82, 34.23], [-6.24, 6.29, 33.69], [1.77, 2.04, 33.29], [0.29, 0.59, 33.29], [-1.57, 1.61, 32.9], [-4.02, 9.34, 32.35], [0.35, 4.96, 31.84], [-7.38, 7.41, 31.26], [0.65, 3.15, 30.9], [-0.83, 1.68, 30.88], [-4.58, 8.44, 30.45], [2.43, 2.88, 29.92], [-6.43, 7.94, 29.38], [2.79, 4.77, 28.81], [-0.46, 4.21, 28.53], [-3.8, 8.61, 28.49], [1.78, 1.96, 27.99], [1.24, 3.89, 27.63]], "largest_force_eV_per_A": 0.034}, "notes_on_the_results": {"warnings": ["The joined cell has rearranged, moving an atom of O in BaO₂ by 2.6 Å, and another search could end elsewhere.", "The crystals have begun to react or mix, and the values include that. These atoms have lost at least half of their shortest bonds to their own crystal, and are bonded to the other: 3 O of BaO₂ (from O to Ta)."]}, "run_times": ["structure search with the learned potential PET-MAD and D3 (132 atoms): 341 s on 16 vCPUs (AMD EPYC).", "r²SCAN+rVV10 potentials and edges of a bulk crystal in our DFT code (3 atoms): 4 s on 16 vCPUs (Intel Xeon).", "HSE06 band edges of a bulk crystal in our DFT code (3 atoms): 8 s on 16 vCPUs (AMD EPYC).", "r²SCAN+rVV10 relaxation of a slab in our DFT code, 3 runs (60 to 132 atoms): 35 to 575 s each on 16 vCPUs (AMD EPYC, Intel Xeon).", "r²SCAN+rVV10 single point of a slab in our DFT code, 3 runs (60 to 132 atoms): 33 to 356 s each on 16 vCPUs (AMD EPYC)."]}